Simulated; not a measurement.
{"series": "Reactions with HCl in the gas: protolysis, by its H–Cl, at a precursor's Me-amd", "what_changes": "the precursor, which may be a fragment of one or the product of its earlier exchanges, and may never have been made", "about": "These values are gathered from the members' own records, and the series may have further members that aren't given here. A pair of members is compared in the methods that have both. The methods disagree on it if two put it in opposite orders, each by more than any stated margin, and it's otherwise too close to tell if one is within that margin. Signs are counted likewise. A percentage is null where the mean size is within the margin. Agreement between methods doesn't show that they're right.", "quantities": [{"quantity": "the reaction's enthalpy at 298 K, in kJ/mol", "methods_and_checks": ["Single points in def2-TZVPD in PySCF, on ωB97X-D3(BJ) structures (or in a few cases ωB97X-V's) that the learned potential OrbMol-v2 proposed, with harmonic thermal terms. Each is one reaction of free molecules in the gas, which was listed by rule, and the pair may react faster in another way. Against measurements on small molecules, ωB97M-V missed three of our five marks. Its reaction enthalpies are off by 7 kJ/mol on average (8%) in 27 cases with no transition metal, which passed, and by 20 (24%) in 14 with one, which missed. Its 16 rates of abstraction are off threefold on average, which passed. Its 12 other rates are off twentyfold, and their changes between like cases by 106%, which missed. The worst are its only two of transition metals: Ti(NMe2)4 with NH3 is ten million times too slow, for no known reason, and Fe(CO)4 with H2, which changes spin, 20,000 times too fast. Its 20 activation energies are off by 7 kJ/mol (42%), which missed. In that order CCSD(T), which lacks that Ti case, is off by 6%, 16%, elevenfold, eightfold and 21%. Four more cases have no calculated rate. Nearly all the rates are of silanes and germanes, and none is of Mo, W, Ru, Rh or Ir, nor of an exchange between centres, a silylation, an addition to an oxo or a transfer of O."], "members": [{"member": "Co(Me-amd)2 + HCl → Co(Me-amd)Cl + HMe-amd (Me-amd is N,N'-dimethylacetamidinate, C4H9N2) (Co(Me-amd)2 as a quartet) (Co(Me-amd)Cl as a quartet)", "ωB97M-V": -38.1, "PW6B95-D3(BJ)": -38.2, "PBE0-D3(BJ)": -38.6, "r²SCAN-D4": -38.7}, {"member": "Cu(Me-amd) + HCl → CuCl + HMe-amd (Me-amd is N,N'-dimethylacetamidinate, C4H9N2)", "note": "Its own record has doubts.", "ωB97M-V": -78.0, "PW6B95-D3(BJ)": -75.6, "PBE0-D3(BJ)": -77.2, "r²SCAN-D4": -68.0}, {"member": "Ir(Me-amd)(CO)2 + HCl → IrCl(CO)2 + HMe-amd (Me-amd is N,N'-dimethylacetamidinate, C4H9N2)", "note": "Its own record has doubts.", "ωB97M-V": 67.3, "PW6B95-D3(BJ)": 63.5, "PBE0-D3(BJ)": 65.2, "r²SCAN-D4": 61.6}, {"member": "Ni(Me-amd)2 + HCl → Ni(Me-amd)Cl + HMe-amd (Me-amd is N,N'-dimethylacetamidinate, C4H9N2) (Ni(Me-amd)Cl as a triplet)", "note": "Its own record has doubts.", "ωB97M-V": -27.9, "PW6B95-D3(BJ)": -26.1, "PBE0-D3(BJ)": -33.3, "r²SCAN-D4": -15.9}, {"member": "Rh(Me-amd)(CO)2 + HCl → RhCl(CO)2 + HMe-amd (Me-amd is N,N'-dimethylacetamidinate, C4H9N2)", "note": "Its own record has doubts.", "ωB97M-V": 43.8, "PW6B95-D3(BJ)": 41.8, "PBE0-D3(BJ)": 44.2, "r²SCAN-D4": 51.4}, {"member": "Ru(Me-amd)2(CO)2 + HCl → Ru(Me-amd)Cl(CO)2 + HMe-amd (Me-amd is N,N'-dimethylacetamidinate, C4H9N2)", "note": "Its own record has doubts.", "ωB97M-V": 28.3, "PW6B95-D3(BJ)": 24.6, "PBE0-D3(BJ)": 25.3, "r²SCAN-D4": 24.9}, {"member": "Sc(Me-amd)3 + HCl → Sc(Me-amd)2Cl + HMe-amd (Me-amd is N,N'-dimethylacetamidinate, C4H9N2)", "ωB97M-V": -44.4, "PW6B95-D3(BJ)": -50.5, "PBE0-D3(BJ)": -51.4, "r²SCAN-D4": -48.5}, {"member": "Sc(Me-amd)Cp2 + HCl → ScCp2Cl + HMe-amd (Me-amd is N,N'-dimethylacetamidinate, C4H9N2) (Cp is cyclopentadienyl, C5H5)", "note": "Its own record has doubts.", "ωB97M-V": -17.1, "PW6B95-D3(BJ)": -20.1, "PBE0-D3(BJ)": -20.8, "r²SCAN-D4": -18.1}], "agreement": {"margin": 4.0, "all methods": {"on_each_member's_sign": {"agree": 8, "disagree": 0}, "on_each_pair's_order": {"agree": 27, "disagree": 0, "too_close_to_tell": 1}}, "PW6B95-D3(BJ) against ωB97M-V": {"on_each_member's_sign": {"agree": 8, "disagree": 0}, "on_each_pair's_order": {"agree": 28, "disagree": 0}, "mean_difference": -1.81, "mean_absolute_difference_as_percent_of_the_mean_size": 6.6, "mean_absolute_difference_in_changes_between_members_as_percent_of_their_mean_size": 6.0}, "PBE0-D3(BJ) against ωB97M-V": {"on_each_member's_sign": {"agree": 8, "disagree": 0}, "on_each_pair's_order": {"agree": 28, "disagree": 0}, "mean_difference": -2.56, "mean_absolute_difference_as_percent_of_the_mean_size": 6.6, "mean_absolute_difference_in_changes_between_members_as_percent_of_their_mean_size": 5.6}, "r²SCAN-D4 against ωB97M-V": {"on_each_member's_sign": {"agree": 8, "disagree": 0}, "on_each_pair's_order": {"agree": 27, "disagree": 0, "too_close_to_tell": 1}, "mean_difference": 1.85, "mean_absolute_difference_as_percent_of_the_mean_size": 12.9, "mean_absolute_difference_in_changes_between_members_as_percent_of_their_mean_size": 13.7}}}, {"quantity": "the enthalpy of the fastest path's highest saddle over the free reactants at 298 K, in kJ/mol", "methods_and_checks": ["Single points in def2-TZVPD in PySCF, on ωB97X-D3(BJ) structures (or in a few cases ωB97X-V's) that the learned potential OrbMol-v2 proposed, with harmonic thermal terms. Each is one reaction of free molecules in the gas, which was listed by rule, and the pair may react faster in another way. Against measurements on small molecules, ωB97M-V missed three of our five marks. Its reaction enthalpies are off by 7 kJ/mol on average (8%) in 27 cases with no transition metal, which passed, and by 20 (24%) in 14 with one, which missed. Its 16 rates of abstraction are off threefold on average, which passed. Its 12 other rates are off twentyfold, and their changes between like cases by 106%, which missed. The worst are its only two of transition metals: Ti(NMe2)4 with NH3 is ten million times too slow, for no known reason, and Fe(CO)4 with H2, which changes spin, 20,000 times too fast. Its 20 activation energies are off by 7 kJ/mol (42%), which missed. In that order CCSD(T), which lacks that Ti case, is off by 6%, 16%, elevenfold, eightfold and 21%. Four more cases have no calculated rate. Nearly all the rates are of silanes and germanes, and none is of Mo, W, Ru, Rh or Ir, nor of an exchange between centres, a silylation, an addition to an oxo or a transfer of O."], "members": [{"member": "Ir(Me-amd)(CO)2 + HCl → IrCl(CO)2 + HMe-amd (Me-amd is N,N'-dimethylacetamidinate, C4H9N2)", "note": "Its own record has doubts.", "ωB97M-V": -2.7, "PW6B95-D3(BJ)": 3.0, "PBE0-D3(BJ)": -6.1, "r²SCAN-D4": -7.2}, {"member": "Rh(Me-amd)(CO)2 + HCl → RhCl(CO)2 + HMe-amd (Me-amd is N,N'-dimethylacetamidinate, C4H9N2)", "note": "Its own record has doubts.", "ωB97M-V": -22.8, "PW6B95-D3(BJ)": -18.4, "PBE0-D3(BJ)": -28.7, "r²SCAN-D4": -26.8}, {"member": "Sc(Me-amd)Cp2 + HCl → ScCp2Cl + HMe-amd (Me-amd is N,N'-dimethylacetamidinate, C4H9N2) (Cp is cyclopentadienyl, C5H5)", "note": "Its own record has doubts.", "ωB97M-V": -17.1, "PW6B95-D3(BJ)": -15.2, "PBE0-D3(BJ)": -18.4, "r²SCAN-D4": -16.9}], "agreement": {"margin": 4.0, "all methods": {"on_each_member's_sign": {"agree": 2, "disagree": 0, "too_close_to_tell": 1}, "on_each_pair's_order": {"agree": 2, "disagree": 0, "too_close_to_tell": 1}}, "PW6B95-D3(BJ) against ωB97M-V": {"on_each_member's_sign": {"agree": 2, "disagree": 0, "too_close_to_tell": 1}, "on_each_pair's_order": {"agree": 2, "disagree": 0, "too_close_to_tell": 1}, "mean_difference": 4.0, "mean_absolute_difference_as_percent_of_the_mean_size": 28.2, "mean_absolute_difference_in_changes_between_members_as_percent_of_their_mean_size": 18.9}, "PBE0-D3(BJ) against ωB97M-V": {"on_each_member's_sign": {"agree": 2, "disagree": 0, "too_close_to_tell": 1}, "on_each_pair's_order": {"agree": 3, "disagree": 0}, "mean_difference": -3.53, "mean_absolute_difference_as_percent_of_the_mean_size": 24.9, "mean_absolute_difference_in_changes_between_members_as_percent_of_their_mean_size": 22.9}, "r²SCAN-D4 against ωB97M-V": {"on_each_member's_sign": {"agree": 2, "disagree": 0, "too_close_to_tell": 1}, "on_each_pair's_order": {"agree": 3, "disagree": 0}, "mean_difference": -2.77, "mean_absolute_difference_as_percent_of_the_mean_size": 20.4, "mean_absolute_difference_in_changes_between_members_as_percent_of_their_mean_size": 23.4}}}]}